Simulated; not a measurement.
{"property": "the binding of an adsorbed atom to a step, and its effect on the step's energy", "crystal": "bcc W", "terrace": "(110)", "step": "the step along [1-11]", "guest": "Cl", "series": ["Adsorbed atoms at the step along [1-11] on W(110), by the guest", "Cl adsorbed at steps, by the surface and its step"], "method": "Plane-wave PAW DFT in VASP 6.6.1, in r²SCAN+rVV10, PBEsol and RPBE, with the datasets Cl and W_sv (made for PBE), a cutoff of 400 eV and 0.3 eV of first-order Methfessel–Paxton smearing, from which the energies are extrapolated to none. In rVV10, b is 11.95. PBEsol relaxed the atoms, keeping their symmetry, until no force passed 0.020 eV/Å, with rough real-space projectors and 8 k-points in the whole zone. Each method's energy is a single point on that structure, stretched to the method's own bulk lattice, on 18 k-points in PBEsol and as dense a mesh in the others. The runs have no spin. There is no spin–orbit, zero-point or thermal term. No reconstruction was tried, though some real faces and edges have one. The slab is a (5 4 -1) vicinal face of 69 atoms, about 5 layers thick with its lowest 33 atoms held, whose terraces are 11.6 Å wide. It has one guest in each 8.2 Å along the steps. All sites share that cell and k-mesh, and the single points have a dipole correction.", "definitions": "The guest was relaxed from 4 hollow, bridge and top sites in the terrace's middle, and from 7 at the step: the hollows beside its edge or its foot, which is the lower terrace's first bare row, and the edge's bridges and tops. Of those starts, 4 were stopped after at most 15 steps, while still moving and over 0.5 eV above the lowest at the same place. Starts that ended alike are listed once, and one that slid to a repeat of a terrace's site nearer to a step is left out, though it can lie lower. Up to three sites at each place, within 0.15 eV of its lowest, then had each method's single point. No vibrations were calculated, so some sites may be saddles. Sites under the surface, at kinks or in place of a host's atom weren't tried, and may lie lower. The binding is the lowest energy in the terrace's middle less the lowest at the step, so a positive one means that the guest gathers at steps. The ratio of occupancies is the Boltzmann factor of that alone, for dilute guests in equilibrium. The change in the step's energy is for moving one guest from the terraces to each 8.2 Å of step. Distances are PBEsol's, with the edge and the terrace's plane taken at the unrelaxed sites, and neighbours' coordinates are along the step, across it towards the lower terrace, and up from the terrace. A change in the work function is from the clean slab's, is converged only to about 0.04 eV, and is left out where a run's density hadn't settled enough for that.", "known_errors": "This method missed our check against 30 observations of whether a guest gathers at steps, which asked it to beat always guessing steps. The sign of r²SCAN+rVV10's binding was right in 27 of the 29 that it was run on, and PBEsol's and RPBE's in 28 of 30, exactly as many as by that guess. Every wrong sign was that of a binding within about 0.06 eV of zero, and r²SCAN+rVV10's for Fe in Pt compared unlike magnetic states. The test is weak: only two of the observed guests stay on terraces, several were seen as rows and not as single atoms, and it doesn't test the binding's size. Those counts are for our usual k-mesh. On a denser one, r²SCAN+rVV10's binding of S on Cu(100) goes from just under zero to 0.02 eV, which makes that sign wrong too. The cell's size is the largest numerical error that we found. In PBEsol tests of guests on Cu, Mo and Ru, terraces about 1.5 times as wide moved the binding by 0.01 to 0.12 eV, which is 5 to 40% of those over 0.1 eV. From five to seven layers, that of Cu in Mo ranged from 0.30 to 0.35 eV. From five to eight, that of In in Cu fell from 0.13 to 0.09 eV, though on a denser k-mesh only from 0.11 to 0.10. Denser meshes moved four guests' bindings by at most 0.02 eV (17%), but that of S on a thinner slab of Cu(100) from 0.03 to 0.06 eV. For 40 guests on Cu and Ag that we chose for their sensitivity to the mesh, one 1.4 times as dense each way as our usual one moved the bindings by a median of 0.03 eV and by at most 0.05 eV, and those over 0.1 eV by 4 to 30%. On Al, a mesh 1.7 times as dense each way as our usual one moved them by up to 0.05 eV, which took that of Ag from 0.25 to 0.20 eV (20%). Relaxing in each method moved those of In and O on Cu, which have no spin, by under 0.01 eV (5%). In r²SCAN+rVV10 it lowered that of Mo in Cu, whose moment differs between methods, by 0.03 eV (19%). Randomly moved starts found no lower site in four cases.", "binding_to_the_step_eV": {"r²SCAN+rVV10": 0.67, "PBEsol": 0.54, "RPBE": 0.71}, "agreement": "The methods agree on its sign, and their range is 26% of their mean.", "lowest_at_the_step": {"r²SCAN+rVV10": "site 3", "PBEsol": "site 3", "RPBE": "site 3"}, "check_of_the_k_mesh": "On the relaxations' mesh, which is about 1.5 times as coarse each way, PBEsol's binding changes by -1 meV (0%), and its energies relative to the terrace by up to 1 meV. The values' own mesh usually errs by much less.", "log10_of_the_ratio_of_the_best_step_site's_occupancy_to_the_best_terrace_site's": {"25 °C": {"r²SCAN+rVV10": 11.2, "PBEsol": 9.2, "RPBE": 12.1}, "200 °C": {"r²SCAN+rVV10": 7.1, "PBEsol": 5.8, "RPBE": 7.6}, "400 °C": {"r²SCAN+rVV10": 5.0, "PBEsol": 4.1, "RPBE": 5.3}}, "change_in_the_step's_energy_at_this_coverage_meV_per_ang": {"r²SCAN+rVV10": -81, "PBEsol": -66, "RPBE": -86}, "clean_step_energy_from_thicker_slabs_meV_per_ang": {"r²SCAN+rVV10": 220, "PBEsol": 209, "RPBE": 180}, "sites": [{"site": 1, "place": "on the terrace", "nearest_atoms": "3 W of the terrace at 2.47 to 2.56 Å", "above_the_terrace's_plane_ang": 1.83, "energy_relative_to_the_lowest_on_the_terrace_eV": {"r²SCAN+rVV10": 0.0, "PBEsol": 0.0, "RPBE": 0.0}, "change_in_the_work_function_eV": {"PBEsol": -0.14}, "neighbours_from_the_guest_ang": ["W 1.32 0.93 -1.87", "W -1.49 0.89 -1.86", "W 0.35 -1.71 -1.87"]}, {"site": 2, "place": "on the terrace", "nearest_atoms": "2 W of the terrace at 2.46 to 2.48 Å", "above_the_terrace's_plane_ang": 2.03, "energy_above_this_place's_lowest_in_the_relaxations_eV": {"PBEsol": 0.2}}, {"site": 3, "place": "at the step", "nearest_atoms": "2 W of the edge at 2.42 to 2.44 Å", "beyond_the_edge_ang": 0.83, "above_the_edge_ang": 1.67, "energy_relative_to_the_lowest_on_the_terrace_eV": {"r²SCAN+rVV10": -0.67, "PBEsol": -0.54, "RPBE": -0.71}, "neighbours_from_the_guest_ang": ["W 1.41 -0.91 -1.75", "W -1.39 -0.93 -1.77"]}, {"site": 4, "place": "at the step", "nearest_atoms": "2 W of the edge at 2.46 to 2.53 Å and 1 W of the terrace at 2.71 Å", "beyond_the_edge_ang": -0.69, "above_the_edge_ang": 1.81, "energy_above_this_place's_lowest_in_the_relaxations_eV": {"PBEsol": 0.39}}, {"site": 5, "place": "at the step", "nearest_atoms": "2 W of the terrace at 2.48 to 2.57 Å and 1 W of the edge at 2.61 Å", "beyond_the_edge_ang": -1.74, "above_the_edge_ang": 1.85, "energy_above_this_place's_lowest_in_the_relaxations_eV": {"PBEsol": 0.61}}, {"site": 6, "place": "at the step", "nearest_atoms": "2 W of the terrace at 2.44 to 2.51 Å and 1 W of the foot at 2.67 Å", "beyond_the_edge_ang": 3.23, "above_the_edge_ang": -0.35, "energy_above_this_place's_lowest_in_the_relaxations_eV": {"PBEsol": 0.85}}], "clean_slab_in_PBEsol": {"work_function_eV": 4.7, "atom_of_the_terrace": {"neighbours_within_3.3_ang": 10, "filled_d_states'_centre_relative_to_the_Fermi_level_eV": -2.42}, "atom_of_the_foot": {"neighbours_within_3.3_ang": 12, "filled_d_states'_centre_relative_to_the_Fermi_level_eV": -2.63}, "atom_of_the_edge": {"neighbours_within_3.3_ang": 8, "filled_d_states'_centre_relative_to_the_Fermi_level_eV": -2.23}}, "bulk_lattices_ang": {"r²SCAN+rVV10": {"a": 3.168}, "PBEsol": {"a": 3.156}, "RPBE": {"a": 3.198}}, "run_times": ["r²SCAN+rVV10 fit of a bulk lattice, in VASP (1 atoms): 93 s on 16 vCPUs (AMD EPYC).", "PBEsol fit of a bulk lattice, in VASP (1 atoms): 35 s on 16 vCPUs (AMD EPYC).", "RPBE fit of a bulk lattice, in VASP (1 atoms): 32 s on 16 vCPUs (AMD EPYC).", "PBEsol relaxation of a slab, in VASP (23 atoms): 814 s on 16 vCPUs (AMD EPYC).", "PBEsol relaxation of a slab, in VASP, 7 runs (70 atoms): 910 to 1,862 s each on 32 vCPUs (AMD EPYC, Intel Xeon).", "PBEsol relaxation of a slab, in VASP, which ended unfinished, 5 runs (70 atoms): 1,779 to 2,255 s each on 32 vCPUs (AMD EPYC, Intel Xeon).", "PBEsol single point of a slab, in VASP, 4 runs (69 to 70 atoms): 1,002 to 1,494 s each on 32 vCPUs (AMD EPYC, Intel Xeon).", "r²SCAN+rVV10 single point of a slab, in VASP, 2 runs (70 atoms): 1,564 to 2,242 s each on 32 vCPUs (AMD EPYC).", "RPBE single point of a slab, in VASP, 2 runs (70 atoms): 1,454 to 1,622 s each on 32 vCPUs (AMD EPYC)."]}